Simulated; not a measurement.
{"property": "segregation of a dopant, solute or vacancy to a planar fault", "host": "GaAs", "host_structure": "zinc-blende", "fault": "antiphase boundary on (1 1 0)", "guest": "Te on a site of As, at a charge of +1", "series": ["Guests on sites of As at the antiphase boundary on (1 1 0) in zinc-blende GaAs"], "definition": "A segregation energy is that of the cell with the guest at a site, less that with it at the reference, 9.1 Å from the fault's middle. A negative one means that the fault binds the guest. The two elements change places across the boundary, so that as built like atoms bond, as many of each. As the clean fault relaxed, its two sides moved 0.3 Å sideways from the ideal structure's. The cell has a uniform background of opposite charge, and no free carriers. The record is for this charge alone, which needn't be the stable one.", "method": "r²SCAN in VASP 6.6.1, with plane waves and PAW, in a fixed periodic cell of 216 sites, in which the faults lie 18 Å apart and the guest 11.3 Å from its images. The learned potential PET-MAD, which knows no charge, relaxed 20 starts, with the guest or its neighbours pushed off each site. r²SCAN relaxed every atom, from each ideal site, shaken and without symmetry. It took the PAW files As, Ga and Te_GW, and our own optimiser moved the atoms. Any Bader charges are critic2's, on VASP's grid, and any moments are within the PAW spheres. The plane waves had a cutoff of 350 eV, with Gaussian smearing of 0.01 eV, and energies are taken to zero width. The k-mesh was 2×2×1, shifted off Γ. Each final structure was run with and without spin, unless it had closed shells and a gap of over 0.4 eV, and the lower state kept. HSE06 and PBEsol repeated the main sites as single points on r²SCAN's structures, at 350 and 350 eV. The structures were scaled by 1.002 for PBEsol, which brings the pure host to that functional's own volume. HSE06 began from r²SCAN's spin, at the one k-point (¼, ¼, ¼) and with a coarser grid for the orbitals, and its energies add r²SCAN's change from those to its own mesh and grid. There is no spin–orbit coupling, and no vibration or temperature. Neighbours are listed out to 3.00 Å, or to 1.22 times the nearest one's distance if that is more. The clean fault's and the perfect crystal's values are from smaller cells, with their own meshes and cutoffs. VASP's warning BRMIX is harmless where it comes from starting a charged cell with neutral atoms' densities.", "known_errors": "No segregation energy has been checked against a measurement. Wider or longer cells moved ten guests' energies by 0.003 eV (3%) on average, and at most by 0.019. A search with about three times the starts, and harder shakes, changed one of 32 cases drawn at random by over 0.01 eV: an interstitial H, by 0.08. None of those guests had a lone pair. Any checks and tests that are quoted were made in another program, our DFT code, on like cells. On 33 cases in semiconductors, the two programs' segregation energies differed on average by 0.005 eV (2%) in r²SCAN and 0.004 (2%) in HSE06, and at most by 0.04 of 1.5 eV.", "segregation_energy_on_the_site_nearest_the_fault's_middle_eV": {"r2SCAN": 0.177, "HSE06": 0.188, "PBEsol": 0.171}, "agreement": "The methods agree on the sign. They span 0.017, or 10% of their mean size.", "lowest_site_near_the_fault": {"height_ang": -5.02, "segregation_energy_eV": {"r2SCAN": 0.002, "HSE06": 0.002, "PBEsol": 0.002}}, "sites": [{"height_ang": -1.05, "segregation_energy_eV": {"r2SCAN": 0.177, "HSE06": 0.188, "PBEsol": 0.171}, "r2SCAN": {"without_the_guest": {"neighbours_ang": "1 As at 2.452, 2 Ga at 2.480, 1 Ga at 2.487"}, "neighbours_ang": "1 As at 2.625, 2 Ga at 2.714, 1 Ga at 2.733", "move_off_the_site_ang": 0.02, "bader_charge_e": -0.3, "gap_on_a_mesh_that_misses_the_band_edges_eV": 1.01}}, {"height_ang": -3.04, "segregation_energy_eV": {"r2SCAN": 0.005, "HSE06": 0.006, "PBEsol": 0.004}, "r2SCAN": {"without_the_guest": {"neighbours_ang": "1 Ga at 2.446, 2 Ga at 2.452, 1 Ga at 2.460"}, "neighbours_ang": "3 Ga at 2.677, 1 Ga at 2.692", "move_off_the_site_ang": 0.0, "bader_charge_e": -0.5, "gap_on_a_mesh_that_misses_the_band_edges_eV": 1.15}}, {"height_ang": -5.02, "segregation_energy_eV": {"r2SCAN": 0.002, "HSE06": 0.002, "PBEsol": 0.002}, "r2SCAN": {"without_the_guest": {"neighbours_ang": "2 Ga at 2.456, 2 Ga at 2.465"}, "neighbours_ang": "2 Ga at 2.681, 2 Ga at 2.699", "move_off_the_site_ang": 0.01, "bader_charge_e": -0.5, "gap_on_a_mesh_that_misses_the_band_edges_eV": 1.2}}, {"height_ang": -7.05, "segregation_energy_eV": {"r2SCAN": 0.021}, "r2SCAN": {"without_the_guest": {"neighbours_ang": "4 Ga at 2.453"}, "neighbours_ang": "4 Ga at 2.682", "move_off_the_site_ang": 0.0, "bader_charge_e": -0.5, "gap_on_a_mesh_that_misses_the_band_edges_eV": 1.25}}, {"height_ang": 9.05, "role": "the reference", "stands_at_eV": 0.0, "r2SCAN": {"without_the_guest": {"neighbours_ang": "2 Ga at 2.456, 2 Ga at 2.461"}, "neighbours_ang": "2 Ga at 2.682, 2 Ga at 2.694", "move_off_the_site_ang": 0.0, "bader_charge_e": -0.5, "gap_on_a_mesh_that_misses_the_band_edges_eV": 1.3}}], "clean_fault_r2SCAN": {"energy_mJ_per_m2": 497, "expansion_along_the_normal_ang": 0.044, "volume_for_each_site_ang3": 22.86}, "perfect_crystal_r2SCAN": {"space_group": "F-43m (216)", "unstrained_cell_to_which_the_indices_refer": {"a_ang": 5.672, "b_ang": 5.672, "c_ang": 5.672, "alpha": 90.0, "beta": 90.0, "gamma": 90.0}, "bulk_modulus_at_fixed_shape_and_sites_GPa": 74, "unstrained_gap_on_its_own_denser_mesh_eV": 0.98}, "structures_r2SCAN": {"about": "The atoms are those nearest the guest, in Å from it, with z along the fault's normal.", "cell_ang": [[0.0, 11.344, 0.0], [-12.032, 0.0, 0.0], [0.0, 0.0, 36.183]], "at_a_height_of_-1.05_ang": ["Te 0.000 0.000 0.000", "As -0.001 1.337 2.259", "Ga -2.187 -1.602 0.098", "Ga 2.189 -1.603 0.098", "Ga 0.000 1.642 -2.185", "Ga 2.042 2.737 2.014", "Ga -2.043 2.737 2.014", "As -2.015 -2.773 -2.036", "As 2.015 -2.774 -2.036", "As 0.001 0.056 -4.034", "As -4.039 0.008 -0.016", "As 4.040 0.008 -0.017", "As -2.035 2.955 -2.023", "As 2.035 2.955 -2.023", "Ga -0.001 -0.297 4.141", "Ga -2.022 -3.009 2.043", "Ga 2.022 -3.010 2.043"], "at_the_reference": ["Te 0.000 0.000 0.000", "Ga -2.184 1.557 -0.001", "Ga 2.182 1.559 0.000", "Ga -0.001 -1.543 -2.207", "Ga -0.002 -1.544 2.209", "As 4.036 -0.012 0.000", "As -4.039 -0.013 0.000", "As 2.033 -2.863 -2.019", "As -2.036 -2.862 -2.019", "As 2.034 -2.862 2.020", "As -2.037 -2.862 2.020", "As -2.019 2.867 2.036", "As 2.016 2.869 -2.037", "As 2.017 2.868 2.037", "As -2.020 2.869 -2.036", "As -0.002 0.015 -4.080", "As -0.001 0.014 4.081"]}, "run_times": ["r²SCAN relaxation of the perfect crystal, in VASP (2 atoms): 119 s on 16 vCPUs (AMD EPYC).", "a search of a boundary's structures on the learned potential PET-MAD (36 atoms): 44 s on 16 vCPUs (AMD EPYC).", "r²SCAN relaxation of a fault, with single points of it and of the perfect crystal, in VASP (36 atoms): 2,932 s on 32 vCPUs (AMD EPYC).", "a search of a guest's sites and forms on the learned potential PET-MAD (216 atoms): 71 s on 16 vCPUs (Intel Xeon).", "r²SCAN runs of the wide cell without a guest, in VASP, 2 runs (216 atoms): 655 to 3,442 s each on 32 vCPUs (AMD EPYC, Intel Xeon).", "r²SCAN relaxation and single point of a guest at one site, in VASP, 5 runs (216 atoms): 2,204 to 3,223 s each on 32 vCPUs (AMD EPYC).", "HSE06 single points on r²SCAN's structures, in VASP, 4 runs (216 atoms): 2,323 to 4,695 s each on 32 vCPUs (AMD EPYC, Intel Xeon).", "PBEsol search for the perfect crystal's volume, in VASP (2 atoms): 22 s on 16 vCPUs (Intel Xeon).", "PBEsol single points on r²SCAN's structures, in VASP, 4 runs (216 atoms): 309 to 1,235 s each on 32 vCPUs (AMD EPYC)."]}